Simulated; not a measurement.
{"material": "P4/mmm MnPt(001) on P4/nmm LaCuOSe(102)", "family": "metals on semiconductors and insulators", "design": {"substrate": "LaCuOSe", "film": "MnPt", "fit": 1}, "method": "One abrupt interface between two stoichiometric slabs in vacuum, at 0 K, with the film strained to the substrate. Indices are on the axes of each space group's standard setting. Each crystal was relaxed beforehand in r²SCAN+rVV10 in VASP. The learned potential PET-MAD ranked its faces and endings, and with D3 chose the arrangement, and but for magnetic metals and some other magnets set the film's thinning and inner displacements and each slab's far face, which DFT holds as they are. r²SCAN+rVV10 in our DFT code (PAW, 480 eV, dipole correction) relaxed up to 6 Å on each side of the interface, and the same atoms of each slab alone, for up to three pairs of endings. The values are those of the pair with the highest work of separation less the cost of its two cuts, which is the potential's less what the bare slabs gain in DFT. Band edges are those of the unstrained bulk crystals in HSE06, plus any spin–orbit shift from r²SCAN in VASP, lined up by the atoms' potentials in each slab's middle, and followed to the interface along any field there.", "check_against_measurements": {"summary": "The barriers were compared with published measurements on 249 pairs, whatever face was measured and with a pair's two barriers related by its measured gap, and were 0.45 eV off for electrons and 0.53 for holes (root mean square), with the largest misses on wide gaps. Their differences between two substrates under one metal beat predicting none, though for electrons only narrowly without the gaps of over 5 eV, but those between two metals on one substrate didn't: they were 0.44 eV off against 0.38, though 70% of those measured at 0.2 eV or more had the right sign. The works were compared with those of 62 pairs, mostly from liquid drops on ceramics or glass and then raised by 28% (the median by which the solid metals' calculated surface energies exceed their liquids' measured surface tensions), and were 0.76 J/m² too high on average, most of all on nitrides, SiC and diamond, and their differences were worse than predicting none (1.04 against 0.54 J/m²). The dipole is unchecked. Where two metals' barriers were calculated to differ by 0.65 eV or more, the measured difference was typically a third of that, so a ranking of metals is the calculation's, and may not hold in real contacts. The 25 electron barriers that were calculated at 0.6 eV or less, with 1.5 eV or more for holes, were 0.5 eV too low on average. About a fifth of the library was added after this comparison: most of its magnets, ordered alloys and semimetals, every crystal of over 24 atoms, and those with Pr, Nd or a noble gas. Eleven electron barriers with those metals, seven of them Cr's, were then 0.77 eV off, or 0.43 without Cr on BN, which was 2.2 eV too low. Three more were stopped unfinished.", "properties": {"electron barrier": {"bar": "missed, with an error in a change of substrate of 0.63 eV, against a bar of 0.40 and 1.31 for predicting no change", "least_change_taken_as_resolved": "0.65 eV"}, "hole barrier": {"bar": "missed, with an error in a change of substrate of 0.80 eV, against a bar of 0.40 and 1.71 for predicting no change", "least_change_taken_as_resolved": "0.8 eV"}}, "failed": {"a barrier's change between two metals on one substrate": "an error of 0.44 eV, against a bar of 0.40 and 0.38 for predicting no change", "work of separation": "an error in a change of 1.04 J/m², against a bar of 0.45 and 0.54 for predicting no change"}}, "known_limit": "Against measurements of liquid metals on crystals with a gap, this method's works of separation did worse than predicting no change. They are those of ideal, clean faces, and can be many times the measured ones, above all on diamond, SiC and nitrides.", "warnings": ["r²SCAN often makes a magnetic metal's moments too large, as it may MnPt's.", "Nothing tests how far the two crystals would react in time, or whether this interface could be grown. Other faces, endings or oxygen contents can give very different values."], "substrate": {"formula": "LaCuOSe", "space_group": "P4/nmm", "lattice_lengths_A": [4.043, 4.043, 8.748], "face": "(102)", "cells_in_the_ending": 1, "outer_planes_before_relaxing": "CuO, LaSe at 0.6 Å, LaSe at 0.9 Å, CuO at 1.5 Å", "on_the_relaxed_bare_face": "each element's outermost atom lies at a depth of 0.0 Å for O, 0.4 Å for Se, 0.6 Å for Cu and 0.7 Å for La", "hse06_gap_eV": 2.62, "r2scan_rvv10_gap_without_spin_orbit_coupling_eV": 1.82, "spin_orbit_coupling_included": true, "bare_ionisation_energy_eV": 4.49, "bare_electron_affinity_eV": 1.86}, "film": {"formula": "MnPt", "space_group": "P4/mmm", "lattice_lengths_A": [2.826, 2.826, 3.649], "face": "(001)", "cells_in_the_ending": 1, "outer_planes_before_relaxing": "Pt₂, Mn₂ at 1.8 Å", "on_the_relaxed_bare_face": "each element's outermost atom lies at a depth of 0.0 Å for Pt and 1.7 Å for Mn", "note": "The lattice lengths are the unstrained crystal's, and the bare levels the strained film's.", "bare_work_function_eV": 5.15}, "fit": "3 cells of MnPt(001) on 1 of LaCuOSe(102), with [110] along [010], in 48.2 Å² and 104 atoms; the film is strained by +1.2% and −0.6% in the plane and −0.3% along its normal", "values": {"electron_barrier_eV": 1.92, "hole_barrier_eV": 0.7, "work_of_separation_J_per_m2": 1.69, "shortest_distance_across_A": 2.14, "interface_dipole_eV": 1.37}, "standard_errors": {}, "definitions": {"electron_barrier_eV": "The substrate's conduction edge less the Fermi level.", "hole_barrier_eV": "The Fermi level less the substrate's valence edge.", "work_of_separation_J_per_m2": "The energy to part the interface into two relaxed slabs, with the film still strained.", "shortest_distance_across_A": "The shortest distance between an atom of the substrate and one of the film.", "interface_dipole_eV": "How far joining raises the film's levels against the substrate's, from where a common vacuum level puts them."}, "search": ["the learned potential PET-MAD, with D3's dispersion, relaxed 32 placings of 2 pairs of endings, and has a work of separation of 1.77 J/m² for this one", "LaCuOSe ends, before relaxing and in one cell of its face, in CuO, LaSe at 0.6 Å, LaSe at 0.9 Å, CuO at 1.5 Å", "MnPt ends, before relaxing and in one cell of its face, in Pt₂, Mn₂ at 1.8 Å", "the potential has no spin, and was given V in place of Mn", "in the search, magnetic MnPt kept its bulk's structure throughout"], "other_endings": ["in the same DFT with MnPt ending in Mn₂, Pt₂ at 1.8 Å, which ranks 0.14 J/m² behind: electron barrier 1.58 eV, hole barrier 1.05 eV, dipole +1.03 eV and work of separation 1.67 J/m², with a bare work function of 4.47 eV for MnPt and Mn–O nearest across (its joined cell's furthest atom, of Cu, moved 1.84 Å; less sure, for a rearranged joined cell)"], "bonding": "shortest distance across 2.14 Å (Pt–O, the film's atom first); contacts within 1.17 times their covalent radii and 0.7 Å of both atoms' shortest: Pt–O 2.1 per nm² at 2.14 Å, Pt–Se 2.1 per nm² at 2.57 Å, Pt–Cu 8.3 per nm² at 2.66–2.71 Å, Pt–La 8.3 per nm² at 3.12–3.37 Å", "magnetism": ["bulk MnPt is antiferromagnetic, with 4.0 µB on Mn, which came lowest from 6 collinear starts in VASP's r²SCAN before it was relaxed, by 72 meV for each magnetic atom; longer and non-collinear orders weren't tried, and the real crystal's may differ", "in our DFT code's spheres, which differ from VASP's, its magnetic atoms nearest the interface have 3.9 to 4.0 µB on Mn, against 3.9 µB on Mn at the bare face; inside the slab they have 4.0 µB on Mn", "MnPt's cells are counted as magnetic ones, and its slab's moments needn't cancel", "with spins started as in the bulk, the joined cell has 0.1 µB, and its parts 0.0"], "moments_of_the_structures_atoms_bohr_magnetons": [0.0, -0.0, 0.0, 0.0, -0.0, -0.0, -0.0, -0.0, 0.0, -0.0, -0.0, 0.0, -0.0, -0.0, -0.0, -0.0, -0.0, -0.0, -0.0, -0.0, 0.0, -0.0, -0.0, -0.0, 0.0, -0.0, 0.0, -0.0, -0.0, -0.0, 0.0, -0.0, -0.0, -0.0, -0.0, 0.0, -0.0, 0.0, -0.0, -0.0, -0.0, 0.0, -0.0, 0.0, 0.0, 0.0, 0.0, 0.0, -0.01, 0.0, -0.0, -0.0, 0.01, 0.0, -0.03, -0.0, 4.26, -4.27, -0.01, 0.01, 4.02, -4.03, -0.01, 0.01, 4.02, -4.01, -0.02, 0.02, 3.95, -3.93, -0.02, 0.0, 4.26, -4.27, -0.01, 0.01, 4.03, -4.02, -0.01, 0.01, 4.02, -4.01, -0.0, 0.02, 3.93, -3.9, -0.0, 0.01, 4.26, -4.27, -0.01, 0.01, 4.03, -4.03, -0.01, 0.01, 4.03, -4.01, 0.0, -0.0, 3.94, -3.93, -0.0, 0.0], "structure": {"cell_A": [[4.043, 0.0, 0.0], [0.0, 11.912, 0.0], [0.0, 0.0, 48.0]], "symbols": "Cu O Se La La Se Cu O Cu O Se La La Se Cu O Cu O Se La La Se Cu O Cu O Se La La Se Cu O Cu O Se La La Se Cu O Cu O Se La La Se Cu O Cu O Se La La Se Cu O Mn Mn Pt Pt Mn Mn Pt Pt Mn Mn Pt Pt Mn Mn Pt Pt Mn Mn Pt Pt Mn Mn Pt Pt Mn Mn Pt Pt Mn Mn Pt Pt Mn Mn Pt Pt Mn Mn Pt Pt Mn Mn Pt Pt Mn Mn Pt Pt", "substrate_atoms": 56, "positions_from_the_learned_potential_A": [[0.0, 7.51, 7.55], [0.0, 1.4, 7.03], [4.04, 9.9, 7.39], [4.04, 3.62, 7.71], [2.02, 0.49, 7.78], [2.02, 6.24, 7.79], [2.02, 8.87, 8.47], [2.02, 2.75, 8.47], [0.01, 10.06, 9.85], [4.04, 4.1, 9.96], [0.0, 0.61, 10.41], [4.04, 6.41, 10.58], [2.02, 3.21, 10.83], [2.02, 9.0, 10.94], [2.02, 11.44, 11.39], [2.02, 5.49, 11.41], [0.0, 0.94, 12.89], [0.0, 6.89, 12.89], [0.0, 3.39, 13.37], [0.0, 9.17, 13.53], [2.02, 5.99, 13.73], [2.02, 11.77, 13.89], [2.02, 2.31, 14.37], [2.02, 8.26, 14.37], [0.0, 3.68, 15.86], [0.0, 9.64, 15.86], [0.0, 6.13, 16.34], [0.0, 0.0, 16.5], [2.02, 8.73, 16.7], [2.02, 2.6, 16.85], [2.02, 5.05, 17.34], [2.02, 11.01, 17.34], [0.0, 6.42, 18.83], [0.0, 0.47, 18.83], [0.0, 8.88, 19.31], [0.0, 2.75, 19.47], [2.02, 11.47, 19.66], [2.02, 5.34, 19.82], [2.02, 7.8, 20.31], [2.02, 1.84, 20.31], [0.01, 9.18, 21.78], [4.04, 3.22, 21.79], [4.04, 11.63, 22.27], [4.04, 5.5, 22.41], [2.02, 2.32, 22.64], [2.03, 8.12, 22.78], [2.02, 10.56, 23.17], [2.02, 4.6, 23.23], [0.0, 0.01, 24.79], [0.0, 6.02, 24.71], [4.04, 2.42, 25.29], [0.0, 8.31, 25.38], [2.02, 5.12, 25.55], [2.02, 10.86, 25.71], [2.02, 1.51, 26.43], [2.02, 7.43, 26.09], [2.02, 1.45, 40.97], [4.04, 11.38, 40.97], [4.04, 1.45, 39.15], [2.02, 11.38, 39.15], [2.02, 1.45, 37.33], [4.04, 11.38, 37.33], [4.04, 1.45, 35.51], [2.02, 11.38, 35.51], [2.02, 1.45, 33.69], [4.04, 11.38, 33.69], [4.04, 1.45, 31.87], [2.02, 11.38, 31.87], [2.02, 1.45, 30.06], [4.04, 11.38, 30.06], [4.04, 1.45, 28.24], [2.02, 11.38, 28.24], [2.02, 9.4, 40.97], [4.04, 7.41, 40.97], [4.04, 9.4, 39.15], [2.02, 7.41, 39.15], [2.02, 9.4, 37.33], [4.04, 7.41, 37.33], [4.04, 9.4, 35.51], [2.02, 7.41, 35.51], [2.02, 9.4, 33.69], [4.04, 7.41, 33.69], [4.04, 9.4, 31.87], [2.02, 7.41, 31.87], [2.02, 9.4, 30.06], [4.04, 7.41, 30.06], [4.04, 9.4, 28.24], [2.02, 7.41, 28.24], [2.02, 5.43, 40.97], [4.04, 3.44, 40.97], [4.04, 5.43, 39.15], [2.02, 3.44, 39.15], [2.02, 5.43, 37.33], [4.04, 3.44, 37.33], [4.04, 5.43, 35.51], [2.02, 3.44, 35.51], [2.02, 5.43, 33.69], [4.04, 3.44, 33.69], [4.04, 5.43, 31.87], [2.02, 3.44, 31.87], [2.02, 5.43, 30.06], [4.04, 3.44, 30.06], [4.04, 5.43, 28.24], [2.02, 3.44, 28.24]], "relaxed_positions_A": [[0.0, 7.51, 7.55], [0.0, 1.4, 7.03], [4.04, 9.9, 7.39], [4.04, 3.62, 7.71], [2.02, 0.49, 7.78], [2.02, 6.24, 7.79], [2.02, 8.87, 8.47], [2.02, 2.75, 8.47], [0.01, 10.06, 9.85], [4.04, 4.1, 9.96], [0.0, 0.61, 10.41], [4.04, 6.41, 10.58], [2.02, 3.21, 10.83], [2.02, 9.0, 10.94], [2.02, 11.44, 11.39], [2.02, 5.49, 11.41], [0.0, 0.94, 12.89], [0.0, 6.89, 12.89], [0.0, 3.39, 13.37], [0.0, 9.17, 13.53], [2.02, 5.99, 13.73], [2.02, 11.77, 13.89], [2.02, 2.31, 14.37], [2.02, 8.26, 14.37], [0.0, 3.68, 15.86], [0.0, 9.64, 15.86], [0.0, 6.13, 16.34], [0.0, 0.0, 16.5], [2.02, 8.73, 16.7], [2.02, 2.6, 16.85], [2.02, 5.05, 17.34], [2.02, 11.01, 17.34], [0.0, 6.42, 18.83], [0.0, 0.47, 18.83], [0.0, 8.88, 19.31], [0.0, 2.75, 19.47], [2.02, 11.47, 19.66], [2.02, 5.34, 19.82], [2.02, 7.8, 20.31], [2.02, 1.84, 20.31], [0.0, 9.16, 21.77], [4.04, 3.21, 21.81], [4.04, 11.62, 22.27], [4.04, 5.49, 22.46], [2.02, 2.31, 22.66], [2.02, 8.1, 22.8], [2.02, 10.53, 23.15], [2.02, 4.58, 23.28], [0.0, -0.03, 24.73], [0.0, 6.0, 24.77], [4.04, 2.39, 25.32], [0.0, 8.31, 25.42], [2.02, 5.1, 25.63], [2.02, 10.86, 25.7], [2.02, 1.5, 26.46], [2.02, 7.44, 26.11], [2.02, 1.46, 40.92], [4.04, 11.38, 40.92], [4.04, 1.46, 39.1], [2.02, 11.38, 39.1], [2.02, 1.46, 37.28], [4.04, 11.38, 37.28], [4.04, 1.46, 35.46], [2.02, 11.38, 35.46], [2.02, 1.46, 33.64], [4.04, 11.38, 33.64], [4.04, 1.46, 31.85], [2.02, 11.38, 31.83], [2.02, 1.41, 29.95], [4.04, 11.45, 29.95], [4.04, 1.51, 28.19], [2.02, 11.35, 28.22], [2.02, 9.4, 40.92], [4.04, 7.41, 40.92], [4.04, 9.4, 39.1], [2.02, 7.41, 39.1], [2.02, 9.4, 37.28], [4.04, 7.41, 37.28], [4.04, 9.4, 35.46], [2.02, 7.41, 35.46], [2.02, 9.4, 33.64], [4.04, 7.41, 33.64], [4.04, 9.41, 31.85], [2.02, 7.42, 31.85], [2.02, 9.38, 29.99], [4.04, 7.42, 29.99], [4.04, 9.4, 28.34], [2.02, 7.39, 28.25], [2.02, 5.43, 40.92], [4.04, 3.44, 40.92], [4.04, 5.43, 39.1], [2.02, 3.44, 39.1], [2.02, 5.43, 37.28], [4.04, 3.44, 37.28], [4.04, 5.43, 35.46], [2.02, 3.44, 35.46], [2.02, 5.43, 33.64], [4.04, 3.44, 33.64], [4.04, 5.42, 31.85], [2.02, 3.44, 31.83], [2.02, 5.45, 30.0], [4.04, 3.41, 29.98], [4.04, 5.41, 28.3], [2.02, 3.45, 28.28]], "largest_force_eV_per_A": 0.033}, "run_times": ["structure search with the learned potential PET-MAD and D3 (104 atoms): 224 s on 16 vCPUs (AMD EPYC).", "r²SCAN+rVV10 potentials and edges of a bulk crystal in our DFT code (8 atoms): 5 s on 16 vCPUs (AMD EPYC).", "HSE06 band edges of a bulk crystal in our DFT code (8 atoms): 14 s on 16 vCPUs (Intel Xeon).", "r²SCAN+rVV10 relaxation of a slab in our DFT code, 6 runs (48 to 104 atoms): 71 to 3,705 s each on 16 vCPUs (AMD EPYC).", "r²SCAN+rVV10 single point of a slab in our DFT code, 2 runs (104 atoms): 570 to 574 s each on 60 vCPUs (Intel Xeon).", "r²SCAN+rVV10 single point of a slab in our DFT code, 3 runs (48 to 56 atoms): 32 to 156 s each on 16 vCPUs (AMD EPYC)."]}